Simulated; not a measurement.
{"series": "Reactions with SiH2 in the gas: insertion, at a precursor's CH3", "what_changes": "the precursor, which may be a fragment of one or the product of its earlier exchanges, and may never have been made", "about": "These values are gathered from the members' own records, and the series may have further members that aren't given here. A pair of members is compared in the methods that have both. The methods disagree on it if two put it in opposite orders, each by more than any stated margin, and it's otherwise too close to tell if one is within that margin. Signs are counted likewise. A percentage is null where the mean size is within the margin. Agreement between methods doesn't show that they're right.", "quantities": [{"quantity": "the reaction's enthalpy at 298 K, in kJ/mol", "methods_and_checks": ["Single points in def2-TZVPD in PySCF, on ωB97X-D3(BJ) structures (or in a few cases ωB97X-V's) that the learned potential OrbMol-v2 proposed, with harmonic thermal terms. Each is one reaction of free molecules in the gas, which was listed by rule, and the pair may react faster in another way. Against measurements on small molecules, ωB97M-V missed three of our five marks. Its reaction enthalpies are off by 7 kJ/mol on average (8%) in 27 cases with no transition metal, which passed, and by 20 (24%) in 14 with one, which missed. Its 16 rates of abstraction are off threefold on average, which passed. Its 12 other rates are off twentyfold, and their changes between like cases by 106%, which missed. The worst are its only two of transition metals: Ti(NMe2)4 with NH3 is ten million times too slow, for no known reason, and Fe(CO)4 with H2, which changes spin, 20,000 times too fast. Its 20 activation energies are off by 7 kJ/mol (42%), which missed. In that order CCSD(T), which lacks that Ti case, is off by 6%, 16%, elevenfold, eightfold and 21%. Four more cases have no calculated rate. Nearly all the rates are of silanes and germanes, and none is of Mo, W, Ru, Rh or Ir, nor of an exchange between centres, a silylation, an addition to an oxo or a transfer of O."], "members": [{"member": "Al(CH3)2Cl + SiH2 → Al(SiH2CH3)(CH3)Cl", "note": "Its own record has doubts.", "ωB97M-V": -208.3, "PW6B95-D3(BJ)": -225.1, "PBE0-D3(BJ)": -240.2, "r²SCAN-D4": -240.3}, {"member": "Al(CH3)3 + SiH2 → Al(SiH2CH3)(CH3)2", "note": "Its own record has doubts.", "ωB97M-V": -208.1, "PW6B95-D3(BJ)": -224.8, "PBE0-D3(BJ)": -240.4, "r²SCAN-D4": -240.7}, {"member": "Al(CH3CH(CH3)O)(CH3)2 + SiH2 → Al(CH3CH(CH3)O)(SiH2CH3)(CH3)", "note": "Its own record has doubts.", "ωB97M-V": -209.3, "PW6B95-D3(BJ)": -226.9, "PBE0-D3(BJ)": -241.1, "r²SCAN-D4": -241.4}, {"member": "AlH(CH3)2 + SiH2 → AlH(SiH2CH3)(CH3)", "note": "Its own record has doubts.", "ωB97M-V": -207.4, "PW6B95-D3(BJ)": -223.9, "PBE0-D3(BJ)": -239.5, "r²SCAN-D4": -239.9}, {"member": "B(CH3)3 + SiH2 → CH3B(CH3)SiH2CH3", "note": "Its own record has doubts.", "ωB97M-V": -187.1, "PW6B95-D3(BJ)": -198.1, "PBE0-D3(BJ)": -211.4, "r²SCAN-D4": -216.0}, {"member": "Ga(CH3)3 + SiH2 → Ga(SiH2CH3)(CH3)2", "note": "Its own record has doubts.", "ωB97M-V": -236.1, "PW6B95-D3(BJ)": -248.9, "PBE0-D3(BJ)": -262.3, "r²SCAN-D4": -266.3}, {"member": "In(CH3)3 + SiH2 → In(SiH2CH3)(CH3)2", "note": "Its own record has doubts.", "ωB97M-V": -260.0, "PW6B95-D3(BJ)": -272.4, "PBE0-D3(BJ)": -285.7, "r²SCAN-D4": -289.8}, {"member": "Nb(CH3)3Cl2 + SiH2 → Nb(SiH2CH3)(CH3)2Cl2", "note": "Its own record has doubts.", "ωB97M-V": -238.0, "PW6B95-D3(BJ)": -247.4, "PBE0-D3(BJ)": -257.7, "r²SCAN-D4": -250.6}, {"member": "Pt(CH3)2(CO)2 + SiH2 → Pt(SiH2CH3)(CH3)(CO)2", "note": "Its own record has doubts.", "ωB97M-V": -308.8, "PW6B95-D3(BJ)": -315.3, "PBE0-D3(BJ)": -324.9, "r²SCAN-D4": -325.9}, {"member": "Pt(CH3)2(cod) + SiH2 → Pt(SiH2CH3)(CH3)(cod) (cod is 1,5-cyclooctadiene, C8H12)", "note": "Its own record has doubts.", "ωB97M-V": -313.8, "PW6B95-D3(BJ)": -322.3, "PBE0-D3(BJ)": -330.4, "r²SCAN-D4": -333.3}, {"member": "Pt(CH3)3Cp + SiH2 → Pt(SiH2CH3)(CH3)2Cp (Cp is cyclopentadienyl, C5H5)", "note": "Its own record has doubts.", "ωB97M-V": -349.1, "PW6B95-D3(BJ)": -354.6, "PBE0-D3(BJ)": -365.3, "r²SCAN-D4": -367.6}, {"member": "Pt(MeCp)(CH3)3 + SiH2 → Pt(SiH2CH3)(MeCp)(CH3)2 (MeCp is methylcyclopentadienyl, C6H7)", "note": "Its own record has doubts.", "ωB97M-V": -347.2, "PW6B95-D3(BJ)": -353.6, "PBE0-D3(BJ)": -363.4, "r²SCAN-D4": -364.9}, {"member": "Ru(CH3)Cp(CO)2 + SiH2 → Ru(SiH2CH3)Cp(CO)2 (Cp is cyclopentadienyl, C5H5)", "ωB97M-V": -349.0, "PW6B95-D3(BJ)": -356.9, "PBE0-D3(BJ)": -370.5, "r²SCAN-D4": -371.6}, {"member": "Si(CH3)3(N(CH3)2) + SiH2 → CH3N(CH3)Si(CH3)2SiH2CH3", "note": "Its own record has doubts.", "ωB97M-V": -203.7, "PW6B95-D3(BJ)": -220.1, "PBE0-D3(BJ)": -234.4, "r²SCAN-D4": -235.4}, {"member": "Si(CH3)4 + SiH2 → CH3SiH2Si(CH3)2CH3", "note": "Its own record has doubts.", "ωB97M-V": -205.2, "PW6B95-D3(BJ)": -221.4, "PBE0-D3(BJ)": -236.1, "r²SCAN-D4": -237.5}, {"member": "SiCl(CH3)3 + SiH2 → CH3SiH2SiCl(CH3)CH3", "note": "Its own record has doubts.", "ωB97M-V": -202.0, "PW6B95-D3(BJ)": -218.4, "PBE0-D3(BJ)": -232.6, "r²SCAN-D4": -234.0}, {"member": "SiH(CH3)3 + SiH2 → CH3SiH2SiH(CH3)CH3", "note": "Its own record has doubts.", "ωB97M-V": -207.5, "PW6B95-D3(BJ)": -223.2, "PBE0-D3(BJ)": -238.0, "r²SCAN-D4": -240.0}, {"member": "Ta(CH3)3Cl2 + SiH2 → Ta(SiH2CH3)(CH3)2Cl2", "note": "Its own record has doubts.", "ωB97M-V": -221.8, "PW6B95-D3(BJ)": -236.8, "PBE0-D3(BJ)": -248.6, "r²SCAN-D4": -249.3}, {"member": "Ti(CH3)2Cp2 + SiH2 → Ti(SiH2CH3)(CH3)Cp2 (Cp is cyclopentadienyl, C5H5)", "note": "Its own record has doubts.", "ωB97M-V": -279.4, "PW6B95-D3(BJ)": -291.2, "PBE0-D3(BJ)": -302.8, "r²SCAN-D4": -293.9}, {"member": "Ti(CH3)Cl3 + SiH2 → Ti(SiH2CH3)Cl3", "note": "Its own record has doubts.", "ωB97M-V": -225.2, "PW6B95-D3(BJ)": -234.1, "PBE0-D3(BJ)": -243.6, "r²SCAN-D4": -239.1}, {"member": "W(CH3)6 + SiH2 → W(SiH2CH3)(CH3)5", "note": "Its own record has doubts.", "ωB97M-V": -275.4, "PW6B95-D3(BJ)": -288.9, "PBE0-D3(BJ)": -300.8, "r²SCAN-D4": -296.1}], "agreement": {"margin": 4.0, "all methods": {"on_each_member's_sign": {"agree": 21, "disagree": 0}, "on_each_pair's_order": {"agree": 176, "disagree": 0, "too_close_to_tell": 34}}, "PW6B95-D3(BJ) against ωB97M-V": {"on_each_member's_sign": {"agree": 21, "disagree": 0}, "on_each_pair's_order": {"agree": 185, "disagree": 0, "too_close_to_tell": 25}, "mean_difference": -12.5, "mean_absolute_difference_as_percent_of_the_mean_size": 5.0, "mean_absolute_difference_in_changes_between_members_as_percent_of_their_mean_size": 7.8}, "PBE0-D3(BJ) against ωB97M-V": {"on_each_member's_sign": {"agree": 21, "disagree": 0}, "on_each_pair's_order": {"agree": 182, "disagree": 0, "too_close_to_tell": 28}, "mean_difference": -25.1, "mean_absolute_difference_as_percent_of_the_mean_size": 10.1, "mean_absolute_difference_in_changes_between_members_as_percent_of_their_mean_size": 11.6}, "r²SCAN-D4 against ωB97M-V": {"on_each_member's_sign": {"agree": 21, "disagree": 0}, "on_each_pair's_order": {"agree": 176, "disagree": 0, "too_close_to_tell": 34}, "mean_difference": -25.3, "mean_absolute_difference_as_percent_of_the_mean_size": 10.1, "mean_absolute_difference_in_changes_between_members_as_percent_of_their_mean_size": 13.8}}}, {"quantity": "the enthalpy of the fastest path's highest saddle over the free reactants at 298 K, in kJ/mol", "methods_and_checks": ["Single points in def2-TZVPD in PySCF, on ωB97X-D3(BJ) structures (or in a few cases ωB97X-V's) that the learned potential OrbMol-v2 proposed, with harmonic thermal terms. Each is one reaction of free molecules in the gas, which was listed by rule, and the pair may react faster in another way. Against measurements on small molecules, ωB97M-V missed three of our five marks. Its reaction enthalpies are off by 7 kJ/mol on average (8%) in 27 cases with no transition metal, which passed, and by 20 (24%) in 14 with one, which missed. Its 16 rates of abstraction are off threefold on average, which passed. Its 12 other rates are off twentyfold, and their changes between like cases by 106%, which missed. The worst are its only two of transition metals: Ti(NMe2)4 with NH3 is ten million times too slow, for no known reason, and Fe(CO)4 with H2, which changes spin, 20,000 times too fast. Its 20 activation energies are off by 7 kJ/mol (42%), which missed. In that order CCSD(T), which lacks that Ti case, is off by 6%, 16%, elevenfold, eightfold and 21%. Four more cases have no calculated rate. Nearly all the rates are of silanes and germanes, and none is of Mo, W, Ru, Rh or Ir, nor of an exchange between centres, a silylation, an addition to an oxo or a transfer of O."], "members": [{"note": "Its own record has doubts.", "ωB97M-V": 8.0, "PW6B95-D3(BJ)": -15.9, "PBE0-D3(BJ)": -19.4, "r²SCAN-D4": -29.9}, {"note": "Its own record has doubts.", "ωB97M-V": 11.1, "PW6B95-D3(BJ)": -13.5, "PBE0-D3(BJ)": -18.0, "r²SCAN-D4": -29.0}, {"note": "Its own record has doubts.", "ωB97M-V": 25.4, "PW6B95-D3(BJ)": 6.9, "PBE0-D3(BJ)": -0.7, "r²SCAN-D4": -4.0}, {"note": "Its own record has doubts.", "ωB97M-V": 43.4, "PW6B95-D3(BJ)": 25.8, "PBE0-D3(BJ)": 16.6, "r²SCAN-D4": 13.3}, {"note": "Its own record has doubts.", "ωB97M-V": 34.8, "PW6B95-D3(BJ)": 15.0, "PBE0-D3(BJ)": 5.1, "r²SCAN-D4": 2.6}, {"note": "Its own record has doubts.", "ωB97M-V": 36.2, "PW6B95-D3(BJ)": 18.1, "PBE0-D3(BJ)": 7.8, "r²SCAN-D4": 4.9}, {"note": "Its own record has doubts.", "ωB97M-V": 10.9, "PW6B95-D3(BJ)": 7.1, "PBE0-D3(BJ)": 5.3, "r²SCAN-D4": 8.2}, {"note": "Its own record has doubts.", "ωB97M-V": -4.1, "PW6B95-D3(BJ)": -9.6, "PBE0-D3(BJ)": -11.1, "r²SCAN-D4": -8.9}]}]}